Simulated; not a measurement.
{"property": "nucleation of a metal on a surface: a small cluster, flat against heaped", "metal": "Au", "atoms": 5, "substrate": "Rh(111)", "series": ["Au clusters on Rh(111), by the number of atoms", "Clusters of 5 atoms on Rh(111), by the metal", "Clusters of 5 Au atoms, by the substrate"], "slab": "The slab was cut from the bulk crystal, and its lowest 32 atoms are held. Its cell has 64 atoms.", "method": "Plane-wave PAW DFT, with a dipole correction, a 3×3 k-mesh and 0.15 eV of Gaussian smearing, from which the energies are extrapolated to none. PBEsol (cutoff 420 eV) chose the structures. r²SCAN+rVV10 (450 eV) and RPBE (420 eV) relaxed those again wherever they give a value, with no wider search. Each of these has its own lattice constant. In the DFT code each final energy had a search for lower electronic states with collinear spins, which doesn't try every magnetic order. There is no spin–orbit, zero-point or thermal term, and no vibrations were calculated. The free atom is in each method's lowest state, which needn't be the real atom's.", "search": "The learned potentials PET-MAD-S v1.6.0 and PET-OMat-S v1.0.0 (with D3) relaxed 200 random, grown and altered starts, and any that split or came within 4.3 Å of its periodic image was dropped. PBEsol at 420 eV on a 2×2 k-mesh shifted off Γ began to relax 22 of their low structures, and went on with 7, of which 2 had the full settings. A potential also chose some of the relaxations' steps, but every structure here ends on DFT's own forces (at most 0.06 eV/Å, or 0.08 in the other relaxed methods).", "definitions": "A cluster is heaped if an atom sits on top of others, or stands over 1.2 Å above one and clearly further from the slab, so an upright one counts. Any other is called flat, and can be tilted, puckered or even three-dimensional. Either may be a saddle. One under which a bond of the slab has parted counts apart, as reacted. Reactions, alloying and defects weren't searched for. But for their difference, the energies are of the lower of flat and heaped, and a positive binding is a gain.", "known_errors": "This method missed our own marks against measurements. In r²SCAN+rVV10, dimers' binding on metals had a median error of 47% (0.09 eV; always guessing the measured median gives 34%), too strong in 6 of 14, with the right sign in 10 of 11 changes over 0.1 eV. Lone atoms' binding, nearly all on metals, had a median error of 26% (0.53 eV; always guessing the measured median gives 15%), too strong in 21 of 26, with the right sign in 48 of 62 changes over 0.1 eV. Whether the flat cluster of six is the lower gave the observed wetting in 50 of 59 pairs, and wrongly said 'wets' in 9 and 'does not wet' in 0, while guessing that metals alone are wetted gets 50. No nitride, silica or passivated face was among these. A search of twice the effort from another seed, on 25 random pairs of this sort, ended over 0.1 eV lower for 8 of 129 structures and as much higher for 1 (by at most 1.2 eV, or 11% of that one's binding against free atoms). It found 6 forms that the first hadn't, and missed 3. With a denser mesh (and a metal one layer thicker) or a wider sheet, the binding per atom of 12 clusters of four against free atoms moved by at most 0.09 eV (2%). Heaped less flat moved by at most 0.11 eV (10% of its mean size), but for one case whose new search missed the lowest heap, by 2.0 eV.", "doubts": ["Some of these results are doubtful; see the notes after them."], "energies_eV": {"heaped less flat, for the whole cluster (positive if flat is lower)": {"PBEsol": 0.6, "r²SCAN+rVV10": 0.63, "RPBE": 0.37}, "binding per atom, against lone adatoms": {"PBEsol": 0.29, "r²SCAN+rVV10": 0.26, "RPBE": 0.1}, "binding of the last atom, against a lone adatom": {"PBEsol": 0.5, "r²SCAN+rVV10": 0.48, "RPBE": 0.23}, "energy per atom over the bulk metal": {"PBEsol": 0.07, "r²SCAN+rVV10": 0.09, "RPBE": -0.09}, "binding per atom, against free atoms": {"PBEsol": 3.66, "r²SCAN+rVV10": 3.73, "RPBE": 2.55}, "binding against two clusters, of 3 and 2 atoms": {"PBEsol": 0.65, "r²SCAN+rVV10": 0.6, "RPBE": 0.18}}, "agreement_on_the_sign": {"heaped less flat, for the whole cluster (positive if flat is lower)": "all 3 methods agree", "binding per atom, against lone adatoms": "all 3 methods agree"}, "structures_in_PBEsol": {"surface_cell_ang": [[10.69, 0.0], [5.35, 9.26]], "flat": {"shape": "planar", "raised_atoms": 0, "distances_between_neighbours_ang": [2.74, 2.74, 2.75, 2.79, 2.79, 2.84, 2.84], "each_atom's_nearest_in_the_slab_ang": ["Rh 2.75, Rh 2.76, Rh 2.84", "Rh 2.66, Rh 2.71, Rh 2.71", "Rh 2.66, Rh 2.70, Rh 2.71", "Rh 2.67, Rh 2.73, Rh 2.76", "Rh 2.68, Rh 2.73, Rh 2.76"], "heights_over_the_clean_slab's_highest_atom_but_H_ang": [2.3, 2.19, 2.19, 2.23, 2.23], "largest_move_of_a_slab_atom_but_H_ang": 0.05, "bader_charge_e": -0.54, "atoms'_Hirshfeld_moments_muB": [0.0, 0.0, 0.0, 0.0, 0.0], "moment_of_the_cell_muB": 0.0, "work_function_eV": 4.9, "binding_within_the_cluster_lifted_off_and_frozen_eV": 9.35, "binding_of_that_frozen_cluster_to_the_slab_eV": 8.95, "distance_to_its_periodic_image_ang": 5.2, "atoms_from_its_middle_ang": ["Au -0.88 0.51 0.07", "Au 0.53 2.85 -0.04", "Au -2.20 -1.89 -0.04", "Au 1.96 0.45 0.00", "Au 0.58 -1.92 0.00"], "nearest_slab_atoms_ang": ["Rh 0.53 4.36 -2.22", "Rh -3.51 -2.64 -2.22", "Rh 3.25 -0.32 -2.21", "Rh 1.90 -2.65 -2.21", "Rh -2.19 -0.29 -2.22", "Rh -0.84 2.03 -2.22", "Rh 1.92 2.03 -2.22", "Rh -0.80 -2.68 -2.22", "Rh 0.54 -0.31 -2.24"]}, "heaped": {"shape": "three-dimensional", "raised_atoms": 1, "distances_between_neighbours_ang": [2.72, 2.72, 2.72, 2.72, 2.86, 2.86, 2.91, 2.91], "each_atom's_nearest_in_the_slab_ang": ["Rh 2.66, Rh 2.68, Rh 2.75", "Rh 4.27", "Rh 2.67, Rh 2.68, Rh 2.77", "Rh 2.66, Rh 2.68, Rh 2.75", "Rh 2.67, Rh 2.68, Rh 2.77"], "heights_over_the_clean_slab's_highest_atom_but_H_ang": [2.19, 4.0, 2.21, 2.19, 2.21], "largest_move_of_a_slab_atom_but_H_ang": 0.06, "bader_charge_e": -0.47, "atoms'_Hirshfeld_moments_muB": [0.0, 0.0, 0.0, 0.0, 0.0], "moment_of_the_cell_muB": 0.0, "work_function_eV": 4.95, "binding_within_the_cluster_lifted_off_and_frozen_eV": 8.49, "binding_of_that_frozen_cluster_to_the_slab_eV": 9.21, "distance_to_its_periodic_image_ang": 6.8, "atoms_from_its_middle_ang": ["Au -1.97 -0.51 -0.37", "Au -0.01 0.00 1.44", "Au 1.98 0.51 -0.35", "Au -0.54 1.97 -0.37", "Au 0.55 -1.97 -0.35"], "nearest_slab_atoms_ang": ["Rh -3.36 -1.18 -2.53", "Rh -0.66 3.50 -2.54", "Rh 3.38 1.16 -2.52", "Rh 0.69 -3.51 -2.52", "Rh 0.69 1.16 -2.61", "Rh -0.66 -1.18 -2.61", "Rh -2.03 1.17 -2.53", "Rh 2.05 -1.18 -2.54"]}}, "lone_adatom": {"binding_against_the_free_atom_eV": {"PBEsol": 3.37, "r²SCAN+rVV10": 3.47, "RPBE": 2.45}, "in_PBEsol": {"each_atom's_nearest_in_the_slab_ang": ["Rh 2.64, Rh 2.64, Rh 2.64"], "heights_over_the_clean_slab's_highest_atom_but_H_ang": [2.13], "largest_move_of_a_slab_atom_but_H_ang": 0.04, "bader_charge_e": -0.15, "atoms'_Hirshfeld_moments_muB": [0.0], "moment_of_the_cell_muB": 0.0, "work_function_eV": 5.03}}, "free_atom's_unpaired_electrons": {"PBEsol": 1.0, "r²SCAN+rVV10": 1.0, "RPBE": 1.0}, "bulk_metal_cohesive_energy_eV": {"PBEsol": 3.73, "r²SCAN+rVV10": 3.82, "RPBE": 2.46}, "clean_slab_in_PBEsol": {"work_function_eV": 5.29}, "other_runs": "Those of the lone adatom, the clean slab and the other references are in this pair's record of two atoms, and each smaller cluster's in its own.", "notes_on_the_results": {"doubts": ["With 4 and 5 Au a learned potential gave a lower structure that came too near its periodic image, such as an endless chain, so a larger cell may hold a lower and longer shape.", "The clean slab is magnetic in r²SCAN+rVV10, which may be an artefact, and the energies there include whatever of that magnetism the metal quenches."]}, "run_times": ["search for a cluster's structures on the learned potential PET-MAD-S v1.6.0 (69 atoms): 429 s on 8 vCPUs (AMD EPYC).", "search for a cluster's structures on the learned potential PET-OMat-S v1.0.0 (69 atoms): 155 s on 8 vCPUs (Intel Xeon).", "PBEsol points of a first look at a cluster (first steps chosen on PET-MAD-S v1.6.0, corrected to them), in the DFT code, 11 runs (69 atoms): 62 to 282 s each on 8 vCPUs (AMD EPYC, AMD EPYC 9755, Intel Xeon).", "PBEsol points of a first look at a cluster (first steps chosen on PET-OMat-S v1.0.0, corrected to them), in the DFT code, 11 runs (69 atoms): 57 to 277 s each on 8 vCPUs (AMD EPYC, AMD EPYC 9755, Intel Xeon).", "PBEsol points that relax a cluster, with the search for lower states (first steps chosen on PET-OMat-S v1.0.0, corrected to them), in the DFT code (69 atoms): 1,640 s on 16 vCPUs (Intel Xeon).", "PBEsol points that relax a cluster, with the search for lower states (first steps chosen on PET-MAD-S v1.6.0, corrected to them), in the DFT code (69 atoms): 1,347 s on 16 vCPUs (Intel Xeon).", "r²SCAN+rVV10 points that relax a cluster, with the search for lower states (first steps chosen on PET-OMat-S v1.0.0, corrected to them), in the DFT code (69 atoms): 424 s on 16 vCPUs (AMD EPYC).", "RPBE points that relax a cluster, with the search for lower states (first steps chosen on PET-OMat-S v1.0.0, corrected to them), in the DFT code (69 atoms): 522 s on 16 vCPUs (AMD EPYC).", "PBEsol single points of a cluster lifted off its slab, with the search for lower states, in the DFT code, 2 runs (5 atoms): 23 to 84 s each on 8 vCPUs (AMD EPYC).", "r²SCAN+rVV10 points that relax a cluster, with the search for lower states (first steps chosen on PET-MAD-S v1.6.0, corrected to them), in the DFT code (69 atoms): 490 s on 16 vCPUs (AMD EPYC).", "RPBE points that relax a cluster, with the search for lower states (first steps chosen on PET-MAD-S v1.6.0, corrected to them), in the DFT code (69 atoms): 1,057 s on 16 vCPUs (Intel Xeon)."]}